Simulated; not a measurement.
{"property": "segregation of a dopant, solute or vacancy to a planar fault", "host": "GaN", "host_structure": "wurtzite", "fault": "extrinsic stacking fault on (0 0 0 1)", "guest": "interstitial H, at a charge of +1", "series": ["Interstitials at the extrinsic stacking fault on (0 0 0 1) in wurtzite GaN"], "definition": "A segregation energy is that of the cell with the guest at a site, less that with it at the reference, 12.7 Å from the fault's middle. A negative one means that the fault binds the guest. The cell has a uniform background of opposite charge, and no free carriers. The record is for this charge alone, which needn't be the stable one. The fault is polar: in r²SCAN an electron's potential energy steps by −0.287 eV across it, as the height rises towards the cation face. So a positive guest lies 0.287 eV higher anywhere above the fault, until free carriers screen the step. Its energies are shifted to count from the crystal on the other side, with the repeated cell's own field taken out. Every method takes r²SCAN's step, so they agree more than they otherwise would.", "method": "r²SCAN, with plane waves and PAW, in a fixed periodic cell of 264 sites, in which the faults lie 29 Å apart and the guest 11.0 Å from its images. The learned potential PET-MAD, which knows no charge, relaxed 32 starts, in the empty spheres and bonds near the fault and far from it. r²SCAN relaxed every atom from 25 starts, among them the potential's lowest forms, shaken and without symmetry. The plane waves faded out smoothly about a cutoff of 510 eV, with Gaussian smearing of 0.01 eV, and energies are taken to zero width. The k-mesh was 2×2×1, shifted off Γ. The DFT code's search for lower electronic states ran on each final structure, and included magnetic ones. HSE06 and PBEsol repeated the main sites as single points on r²SCAN's structures, at 480 and 480 eV. The structures were scaled by 1.000 for PBEsol, which brings the pure host to that functional's own volume. There is no spin–orbit coupling, and no vibration or temperature. Neighbours are listed out to 2.37 Å, or to 1.22 times the nearest one's distance if that is more.", "known_errors": "No segregation energy has been checked against a measurement. Wider or longer cells moved ten guests' energies by 0.003 eV (3%) on average, and at most by 0.019. A search with about three times the starts, and harder shakes, changed one of 32 cases drawn at random by over 0.01 eV: an interstitial H, by 0.08. None of those guests had a lone pair.", "segregation_energy_on_the_lowest_site_found_in_or_beside_the_fault_eV": {"r2SCAN": 0.008, "HSE06": -0.008, "PBEsol": 0.018}, "agreement": "A method is within 0.01 of zero, so the sign is unsure. They span 0.026, or 229% of their mean size.", "sites": [{"height_ang": 0.29, "segregation_energy_eV": {"r2SCAN": 0.25}, "r2SCAN": {"neighbours_ang": "1 N at 1.017, 1 Ga at 1.858, 2 Ga at 2.258, 1 N at 2.349", "bader_charge_e": 0.24, "gap_on_a_mesh_that_misses_the_band_edges_eV": 2.66}}, {"height_ang": -0.44, "segregation_energy_eV": {"r2SCAN": 0.176, "HSE06": 0.156, "PBEsol": 0.146}, "r2SCAN": {"neighbours_ang": "1 N at 1.032, 3 Ga at 2.064, 3 N at 2.309", "bader_charge_e": 0.38, "gap_on_a_mesh_that_misses_the_band_edges_eV": 2.72}}, {"height_ang": 0.49, "segregation_energy_eV": {"r2SCAN": 0.265}, "r2SCAN": {"neighbours_ang": "1 N at 1.032, 1 Ga at 2.006, 2 Ga at 2.098, 1 N at 2.238, 2 N at 2.373", "bader_charge_e": 0.38, "gap_on_a_mesh_that_misses_the_band_edges_eV": 2.65}}, {"height_ang": 2.16, "segregation_energy_eV": {"r2SCAN": 0.27}, "r2SCAN": {"neighbours_ang": "1 N at 1.033, 3 Ga at 2.065, 3 N at 2.308", "bader_charge_e": 0.38, "gap_on_a_mesh_that_misses_the_band_edges_eV": 2.66}}, {"height_ang": -2.36, "segregation_energy_eV": {"r2SCAN": 0.008, "HSE06": -0.008, "PBEsol": 0.018}, "r2SCAN": {"neighbours_ang": "1 N at 1.009, 1 Ga at 1.918", "bader_charge_e": 0.24, "gap_on_a_mesh_that_misses_the_band_edges_eV": 2.78}}, {"height_ang": 2.89, "segregation_energy_eV": {"r2SCAN": 0.358}, "r2SCAN": {"neighbours_ang": "1 N at 1.020, 1 Ga at 1.866, 2 Ga at 2.233, 1 N at 2.275", "bader_charge_e": 0.27, "gap_on_a_mesh_that_misses_the_band_edges_eV": 2.62}}, {"height_ang": -3.03, "segregation_energy_eV": {"r2SCAN": 0.105}, "r2SCAN": {"neighbours_ang": "1 N at 1.033, 3 Ga at 2.065, 3 N at 2.309", "bader_charge_e": 0.38, "gap_on_a_mesh_that_misses_the_band_edges_eV": 2.79}}, {"height_ang": 3.1, "segregation_energy_eV": {"r2SCAN": 0.352}, "r2SCAN": {"neighbours_ang": "1 N at 1.032, 1 Ga at 2.019, 2 Ga at 2.093, 1 N at 2.249, 2 N at 2.362", "bader_charge_e": 0.39, "gap_on_a_mesh_that_misses_the_band_edges_eV": 2.62}}, {"height_ang": 3.46, "segregation_energy_eV": {"r2SCAN": 0.42}, "r2SCAN": {"neighbours_ang": "1 N at 1.020, 1 Ga at 1.864, 1 Ga at 2.213, 1 Ga at 2.252, 1 N at 2.295", "bader_charge_e": 0.26, "gap_on_a_mesh_that_misses_the_band_edges_eV": 2.59}}, {"height_ang": -4.59, "segregation_energy_eV": {"r2SCAN": 0.136}, "r2SCAN": {"neighbours_ang": "1 N at 1.030, 2 Ga at 2.053, 1 Ga at 2.092, 2 N at 2.308", "bader_charge_e": 0.36, "gap_on_a_mesh_that_misses_the_band_edges_eV": 2.75}}, {"height_ang": 11.24, "segregation_energy_eV": {"r2SCAN": 0.458}, "r2SCAN": {"neighbours_ang": "1 N at 1.020, 1 Ga at 1.861, 1 Ga at 2.215, 1 Ga at 2.250, 1 N at 2.293", "bader_charge_e": 0.26, "gap_on_a_mesh_that_misses_the_band_edges_eV": 2.69}}, {"height_ang": -12.1, "segregation_energy_eV": {"r2SCAN": 0.171}, "r2SCAN": {"neighbours_ang": "1 N at 1.020, 1 Ga at 1.862, 1 Ga at 2.215, 1 Ga at 2.250, 1 N at 2.293", "bader_charge_e": 0.26, "gap_on_a_mesh_that_misses_the_band_edges_eV": 2.82}}, {"height_ang": -12.36, "segregation_energy_eV": {"r2SCAN": 0.123}, "r2SCAN": {"neighbours_ang": "1 N at 1.031, 2 Ga at 2.050, 1 Ga at 2.099, 2 N at 2.304", "bader_charge_e": 0.37, "gap_on_a_mesh_that_misses_the_band_edges_eV": 2.83}}, {"height_ang": -12.74, "role": "the reference", "stands_at_eV": 0.0, "r2SCAN": {"neighbours_ang": "1 N at 1.008, 1 Ga at 1.908", "bader_charge_e": 0.24, "gap_on_a_mesh_that_misses_the_band_edges_eV": 2.76}}, {"height_ang": 13.83, "segregation_energy_eV": {"r2SCAN": 0.458}, "r2SCAN": {"neighbours_ang": "1 N at 1.019, 1 Ga at 1.862, 1 Ga at 2.215, 1 Ga at 2.250, 1 N at 2.293", "bader_charge_e": 0.26, "gap_on_a_mesh_that_misses_the_band_edges_eV": 2.76}}], "clean_fault_r2SCAN": {"energy_mJ_per_m2": 78.7, "expansion_along_the_normal_ang": 0.013, "volume_for_each_site_ang3": 11.38}, "perfect_crystal_r2SCAN": {"space_group": "P6_3mc (186)", "unstrained_cell_to_which_the_indices_refer": {"a_ang": 3.184, "b_ang": 3.184, "c_ang": 5.184, "alpha": 90.0, "beta": 90.0, "gamma": 120.0}, "bulk_modulus_at_fixed_shape_and_sites_GPa": 197, "unstrained_gap_eV": 2.37}, "structures_r2SCAN": {"about": "The atoms are those nearest the guest, in Å from it, with z along the fault's normal.", "cell_ang": [[9.551, -5.514, 0.0], [0.0, 11.029, 0.0], [0.0, 0.0, 28.526]], "at_a_height_of_-2.36_ang": ["H 0.000 0.000 0.000", "N 0.000 0.000 1.009", "Ga 0.000 0.001 -1.918", "Ga 0.000 -1.904 1.456", "Ga -1.649 0.952 1.456", "Ga 1.649 0.952 1.456", "N -1.628 -0.940 -1.911", "N 0.000 1.881 -1.911", "N 1.629 -0.940 -1.911", "N -3.180 0.002 0.738", "N -1.588 -2.754 0.738", "N 1.589 -2.754 0.738", "N 3.180 0.002 0.738", "N -1.591 2.753 0.738", "N 1.592 2.753 0.738", "Ga -3.191 0.012 -1.212", "Ga -1.585 -2.769 -1.212", "Ga 1.586 -2.769 -1.212", "Ga 3.192 0.012 -1.212", "Ga -1.605 2.759 -1.212", "Ga 1.606 2.759 -1.212"], "at_the_reference": ["H 0.000 0.000 0.000", "N 0.000 0.000 1.008", "Ga -0.001 -0.001 -1.908", "Ga 1.648 -0.952 1.463", "Ga -0.001 1.903 1.463", "Ga -1.649 -0.952 1.463", "N 1.627 -0.941 -1.901", "N -0.001 1.879 -1.902", "N -1.629 -0.941 -1.902", "N 1.587 2.755 0.749", "N 3.180 -0.004 0.749", "N 1.592 -2.753 0.749", "N -1.588 2.755 0.749", "N -1.593 -2.753 0.749", "N -3.181 -0.004 0.749", "Ga 1.601 2.760 -1.199", "Ga 3.190 0.006 -1.199", "Ga 1.589 -2.768 -1.199", "Ga -1.602 2.760 -1.199", "Ga -1.590 -2.768 -1.199", "Ga -3.192 0.006 -1.199"]}, "run_times": ["r²SCAN relaxation of the perfect crystal, in the DFT code (4 atoms): 12 s on 8 vCPUs (AMD EPYC).", "r²SCAN relaxation of a fault, with single points of it and of the perfect crystal, in the DFT code, 2 runs (22 to 42 atoms): 70 to 102 s each on 16 vCPUs (AMD EPYC).", "a search of a guest's sites and forms on the learned potential PET-MAD (264 atoms): 404 s on 16 vCPUs (AMD EPYC).", "r²SCAN runs of the wide cell without a guest, in the DFT code, 2 runs (264 atoms): 30 to 280 s each on 16 vCPUs (AMD EPYC).", "r²SCAN relaxation and single point of a guest at one site, in the DFT code, 25 runs (265 atoms): 459 to 2,102 s each on 16 vCPUs (AMD EPYC, Intel Xeon).", "HSE06 single points on r²SCAN's structures, in the DFT code (265 atoms): 4,144 s on 32 vCPUs (Intel Xeon).", "PBEsol search for the perfect crystal's volume, in the DFT code (4 atoms): 4 s on 8 vCPUs (AMD EPYC).", "PBEsol single points on r²SCAN's structures, in the DFT code, 3 runs (265 atoms): 313 to 722 s each on 16 vCPUs (Intel Xeon)."]}